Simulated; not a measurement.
{"formula": "RbKReH9", "space_group": "Pnma", "property": "Bader charges", "method": {"name": "r²SCAN, with Bader's analysis of the density", "program": "our DFT code", "known_error": "In our tests on over 100 crystals, our DFT code's and VASP's mean charges of an element differed by 0.01 e in the median, and by about 0.3 e at most, in perchlorates, where our DFT code's match a calculation with all the electrons."}, "notes": ["Sites are numbered by element in the order of the structure's list, and are given only where an element's atoms differ by 0.05 e or more.", "A Bader charge is not an oxidation state: in a salt it's usually smaller, and in an alloy it also counts how the atoms share the space.", "Our own script averages the atoms' charges, and gives any maximum of the density on a bond between two like atoms of a non-metal or metalloid to those atoms.", "The values leave out spin–orbit coupling.", "The remaining notes are on the crystal's structure and ground state.", "The gap in r²SCAN is typically 20 to 30% too narrow, by our tests."], "structure": {"cell": {"a": 9.423, "b": 5.678, "c": 11.677}, "sites": [["Rb", "4c", 0.1355, 0.25, 0.0706], ["K", "4c", 0.0422, 0.25, 0.6608], ["Re", "4c", 0.2396, 0.25, 0.3751], ["H", "4c", 0.0644, 0.25, 0.3546], ["H", "4c", 0.3154, 0.25, 0.5054], ["H", "4c", 0.3417, 0.25, 0.2584], ["H", "8d", 0.1341, 0.537, 0.8803], ["H", "8d", 0.1605, 0.0411, 0.4583], ["H", "8d", 0.1904, 0.0336, 0.2834]], "relaxed_in": "r²SCAN", "starting_structure": "a guess, made by putting other elements into another crystal's structure, and relaxing or resizing it with learned potentials"}, "values": {"mean_charges_e": {"Rb": 0.83, "K": 0.87, "Re": 1.23, "H": -0.33}, "charges_of_unlike_sites_e": {"H1": -0.26, "H2": -0.32, "H3": -0.26, "H4": -0.35, "H5": -0.36, "H6": -0.33}, "mean_basin_volumes_Å3": {"Rb": 27.7, "K": 23.7, "Re": 13.5, "H": 9.9}}, "ground_state": {"method": "r²SCAN", "program": "our DFT code", "energy_above_hull_meV_per_atom": 10, "magnetic_order": "none"}, "run_times": {"this_property": ["Our DFT code, r²SCAN single point with Bader charges (48 atoms, 60 k-points): 23 s on 16 vCPUs (Intel Xeon)."]}}